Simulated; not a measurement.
{"property": "migration barrier, by several methods", "host": "InGaAs2", "host_structure": "ordered zinc-blende", "defect": "interstitial Be", "charge": 2, "unpaired_electrons": 0, "definition": "The highest point of the lowest path that was found on which the guest can travel without end in at least one direction, counted from the defect's lowest form (a form is a relaxed local minimum), at a fixed charge and spin. As for diffusion in equilibrium, the path needn't pass through that form, though a guest that starts there has to get out of it first. The guest may take a host atom's site while that atom stays beside it (within 3.3 Å for the lowest form, unless the path has a lower one, and about 4.7 Å on the way, or 0.3 Å more in the larger cell). It leaves out the energy to form the defect, and any trapping at others. That path is r²SCAN's, for travel within the (0 0 1) plane. Only this charge was tried. It needn't be the stable one at a given Fermi level.", "in_every_method": "The structures are r²SCAN's, in fixed supercells on the host's r²SCAN lattice, and the other methods' values are at those. A method shares the doubts of those that it builds on. There is no zero-point, thermal or spin–orbit term, and the two functionals have no added dispersion term. The values are for supercells with no spin polarisation, and a state with opposite moments on two parts of the defect can be lower. A charged cell has a uniform background, and no correction, which would nearly cancel in a barrier.", "check_against_measurements": "The measured barriers were of guests and vacancies, mostly in silicon, all under 2.1 eV, and none of a halogen. RPA+ and CCSD(T) came no nearer than r²SCAN. The search can miss a lower form or path, which no later method would mend, and a measured barrier can include trapping or be along a harder direction.", "methods": [{"method": "r²SCAN", "program": "dft", "how": "Plane-wave PAW DFT, on the host's r²SCAN lattice, with the supercell fixed and all atoms free. Forms were relaxed from many starts and joined by climbing-image elastic bands, in r²SCAN at 420 eV, in 64 sites with 2×2×2 k-points. The search then went on from its low forms and hops in 144 sites with one mean-value k-point. In all it took 86 relaxations and 45 bands in r²SCAN. r²SCAN's barrier is from single points on the deciding structures, at 520 eV with 2×2×2 k-points. Those runs were made earlier, and aren't among the times below.", "known_error": "It missed 20 measured barriers in covalent semiconductors by 0.11 eV on average (at worst 0.75 too low).", "barrier_eV": 0.95}, {"method": "HSE06", "program": "dft", "how": "r²SCAN's value, plus the change from r²SCAN to HSE06 in self-consistent single points, in 64 sites at 520 eV with 2×2×2 k-points.", "known_error": "It missed 20 measured barriers in covalent semiconductors by 0.14 eV on average (at worst 0.76 too low).", "barrier_eV": 0.96}, {"method": "RPA+ on r²SCAN's orbitals", "program": "dft", "how": "r²SCAN's value, plus the change from r²SCAN to exact exchange with random-phase correlation and a local short-range correction, evaluated once on r²SCAN's orbitals. That is for the whole cell of 64 sites at 500 eV, without the cores' correlation, at the one k-point (½, ½, 0).", "known_error": "It missed 19 measured barriers in covalent semiconductors by 0.11 eV on average (at worst 0.78 too low). Another k-point moved its change by up to 0.24 eV in a test with a small gap, and by 0.03 or less in four others.", "barrier_eV": 0.96, "each_run_with_its_scf": ["39.8 minutes on 32 vCPUs, with 27 GiB", "35.4 minutes on 32 vCPUs, with 27 GiB"]}, {"method": "RPA+ on HSE06's orbitals", "program": "dft", "how": "HSE06's value, plus the change from HSE06 to exact exchange with random-phase correlation and a local short-range correction, evaluated once on HSE06's orbitals. That is for the whole cell of 64 sites at 500 eV, without the cores' correlation, at the one k-point (½, ½, 0).", "known_error": "It missed 20 measured barriers in covalent semiconductors by 0.11 eV on average (at worst 0.77 too low). Other k-points moved its change by up to 0.05 eV in five hops in Si and Ge.", "doubts": ["Some of these results are doubtful; see the notes after them."], "barrier_eV": 0.96, "each_run_with_its_scf": ["45.9 minutes on 60 vCPUs, with 48 GiB", "49.4 minutes on 60 vCPUs, with 48 GiB"], "notes_on_the_results": {"doubts": ["The program warned of gap_may_close, as given below."]}}, {"method": "CCSD(T) embedded in RPA+", "program": "dft", "how": "The value in RPA+ on HSE06's orbitals, plus the change when coupled cluster with singles, doubles and perturbative triples replaces it for 82 electrons on and around 1 Be, 4 As and 1 Ga, in the same cell and at the same k-point. It keeps about 8 to 11 virtual natural orbitals for each occupied one, with an MP2 correction for more. The rest of the crystal stays in RPA+.", "known_error": "It missed 20 measured barriers in covalent semiconductors by 0.11 eV on average (at worst 0.73 too low). A larger region or more virtual orbitals moved it by up to 0.03 eV in five simple closed-shell hops.", "doubts": ["Some of these results are doubtful; see the notes after them."], "barrier_eV": 0.95, "each_run_with_its_scf_and_rpa": ["91.4 minutes on 60 vCPUs, with 56 GiB", "127.5 minutes on 60 vCPUs, with 56 GiB"], "notes_on_the_results": {"doubts": ["The region's orbitals weren't clearly set apart from the rest in both structures, so the two regions may not be alike.", "The program warned of gap_may_close, as given below."]}}], "warnings_in_those_runs": {"gap_may_close": "In an SCF for embedding: The band gap may be spurious or overestimated because this calculation uses exact exchange with too few k-points.", "correlation_precision": "With these settings, the correlated method runs partly below double precision."}, "structures": {"about": "r²SCAN's places in the smaller cell, in Å, of the atoms near the change, at the minimum and then at the saddle, where like atoms are paired by nearness. The saddle needn't lie beside the minimum, so the arrows needn't show a single hop, and an atom's periodic image may be nearer to the guest than the place that is shown. A star marks CCSD(T)'s region.", "unit_cell_ang": [[4.153, 0.0, 0.0], [0.0, 4.153, 0.0], [0.0, 0.0, 5.924]], "supercell_ang": [[0.0, 0.0, 11.847], [8.305, 8.305, 5.924], [-8.305, 8.305, -5.924]], "atoms": ["Be* 0.00 0.00 0.00 → 1.79 -0.58 -0.86", "As* 2.00 0.01 1.31 → 2.05 -0.06 1.31", "Ga* 2.14 -2.15 0.00 → 2.13 -2.53 0.24", "As* -0.01 -2.00 -1.31 → 0.08 -2.04 -1.31", "As* -2.03 0.01 1.31 → -2.11 0.02 1.38", "As* -0.01 2.03 -1.31 → -0.01 2.10 -1.37", "As 4.17 -2.06 -1.37 → 4.01 -2.00 -1.33", "Ga 2.13 2.16 0.00 → 2.09 2.18 -0.05", "In -0.01 0.02 -3.07 → -0.02 0.09 -3.06", "Ga -2.16 -2.14 0.00 → -2.10 -2.03 0.03", "Ga -2.16 2.16 0.00 → -2.10 2.08 0.03", "In -0.01 0.01 3.07 → -0.04 0.01 2.95", "In 4.16 0.02 -2.96 → 4.13 0.11 -3.02"]}, "run_times": ["r²SCAN single point, in the DFT code, 2 runs (65 atoms): 40 to 42 s each on 16 vCPUs (AMD EPYC).", "HSE06 single point, in the DFT code, 2 runs (65 atoms): 265 to 266 s each on 16 vCPUs (AMD EPYC).", "RPA+ single point on r²SCAN's orbitals, in the DFT code, 2 runs (65 atoms): 2,128 to 2,389 s each on 32 vCPUs (AMD EPYC).", "RPA+ single point on HSE06's orbitals, in the DFT code, with no result, 2 runs (65 atoms): 1,086 to 1,126 s each on 32 vCPUs (AMD EPYC).", "RPA+ single point on HSE06's orbitals, in the DFT code, 2 runs (65 atoms): 2,753 to 2,962 s each on 60 vCPUs (Intel Xeon).", "CCSD(T) within RPA+ single point on HSE06's orbitals, in the DFT code, 2 runs (65 atoms): 5,484 to 7,651 s each on 60 vCPUs (AMD EPYC, Intel Xeon)."]}